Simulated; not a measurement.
{"material": "P4₂/nmc ZrO₂(100) on R-3c AlF₃(01-12)", "family": "junctions of semiconductors and insulators", "design": {"substrate": "AlF3", "film": "ZrO2 P4_2/nmc", "fit": 1}, "method": "One abrupt interface between two stoichiometric slabs in vacuum, at 0 K, with the film strained to the substrate. Indices are on the axes of each space group's standard setting. Each crystal was relaxed beforehand in r²SCAN+rVV10 in VASP. The learned potential PET-MAD ranked its faces and endings, and with D3 chose the arrangement, and but for magnetic metals and some other magnets set the film's thinning and inner displacements and each slab's far face, which DFT holds as they are. r²SCAN+rVV10 in our DFT code (PAW, 480 eV, dipole correction) relaxed up to 6 Å on each side of the interface, and the same atoms of each slab alone, for up to three pairs of endings. The values are those of the pair with the highest work of separation less the cost of its two cuts, which is the potential's. Band edges are those of the unstrained bulk crystals in HSE06, plus any spin–orbit shift from r²SCAN in VASP, lined up by the atoms' potentials in each slab's middle, and followed to the interface along any field there.", "check_against_measurements": {"summary": "The valence offsets were compared with published measurements on 103 pairs, whatever face was measured, and the conduction offsets on 40, many of them derived from measured gaps. They were 0.91 and 0.93 eV off (root mean square). Half of the valence offsets were within 0.38 eV, but 19 missed by over 1 eV, and the worst by 3.9 eV. Sorted afterwards, those with a face that is said to be made neutral by a partly filled plane, or with a warning of a field, did no better than predicting no change, and those with a gap of over 6 eV were about 1.2 eV off. The work and the dipole are unchecked. About a fifth of the library was added after this comparison: most of its magnets, ordered alloys and semimetals, every crystal of over 24 atoms, and those with Pr, Nd or a noble gas.", "properties": {"valence offset": {"bar": "missed, with a mean error in a change of 0.92 eV, against a bar of 0.35 and 1.76 for predicting no change", "least_change_taken_as_resolved": "0.95 eV"}, "conduction offset": {"bar": "missed, with a mean error in a change of 0.70 eV, against a bar of 0.35 and 1.42 for predicting no change", "least_change_taken_as_resolved": "0.95 eV"}}}, "known_limit": "An outer plane is only partly filled on AlF₃(01-12) (which keeps F of a plane of F₂). Such a face's bare levels may be far from a real surface's, and so may the line-up where the crystals hardly bond. The comparison with measurements didn't count these among its partly filled polar planes. Our DFT code often warns that a k-mesh, which is shifted off Γ, lacks the crystal's symmetry. For 107 bulk crystals with that warning, the HSE06 gaps were within 0.1 eV of VASP's. Its effect on the slabs is untested.", "warnings": ["Nothing tests whether the two crystals would react, or whether this interface could be grown. Other faces, endings or oxygen contents can give very different values."], "substrate": {"formula": "AlF3", "space_group": "R-3c", "lattice_lengths_A": [4.795, 4.795, 12.48], "face": "(01-12)", "cells_in_the_ending": 1, "outer_planes_before_relaxing": "F, F₂ at 1.4 Å, Al₂ at 1.7 Å, F₂ at 2.1 Å", "hse06_gap_eV": 10.75, "r2scan_rvv10_gap_without_spin_orbit_coupling_eV": 9.22, "spin_orbit_coupling_included": false, "bare_ionisation_energy_eV": 13.56, "bare_electron_affinity_eV": 2.82}, "film": {"formula": "ZrO2", "space_group": "P4_2/nmc", "lattice_lengths_A": [3.596, 3.596, 5.201], "face": "(100)", "cells_in_the_ending": 1, "outer_planes_before_relaxing": "ZrO₂, ZrO₂ at 1.8 Å", "note": "The lattice lengths are the unstrained crystal's, and the bare levels the strained film's.", "hse06_gap_eV": 5.69, "r2scan_rvv10_gap_without_spin_orbit_coupling_eV": 4.58, "spin_orbit_coupling_included": true, "bare_ionisation_energy_eV": 6.86, "bare_electron_affinity_eV": 1.17}, "fit": "4 cells of ZrO₂(100) on 3 of AlF₃(01-12), with [001] along [01-1-1], in 71.9 Å² and 276 atoms; the film is strained by +0.0% and −3.9% in the plane and +0.7% along its normal", "values": {"valence_offset_eV": 7.24, "conduction_offset_eV": 2.18, "work_of_separation_J_per_m2": 0.55, "shortest_distance_across_A": 2.24, "interface_dipole_eV": 0.53, "alignment": "staggered (type II), with the lower conduction edge in AlF₃ and the higher valence edge in ZrO₂"}, "standard_errors": {}, "definitions": {"valence_offset_eV": "The film's valence edge less the substrate's.", "conduction_offset_eV": "The film's conduction edge less the substrate's.", "work_of_separation_J_per_m2": "The energy to part the interface into two relaxed slabs, with the film still strained.", "shortest_distance_across_A": "The shortest distance between an atom of the substrate and one of the film.", "interface_dipole_eV": "How far joining raises the film's levels against the substrate's, from where a common vacuum level puts them."}, "search": ["the learned potential PET-MAD, with D3's dispersion, relaxed 32 placings, and has a work of separation of 0.82 J/m² for this one", "AlF₃ ends, before relaxing and in one cell of its face, in F, F₂ at 1.4 Å, Al₂ at 1.7 Å, F₂ at 2.1 Å", "ZrO₂ ends, before relaxing and in one cell of its face, in ZrO₂, ZrO₂ at 1.8 Å"], "other_endings": [], "bonding": "shortest distance across 2.24 Å (Zr–F, the film's atom first); contacts within 1.17 times their covalent radii and 0.7 Å of both atoms' shortest: Zr–F 4.2 per nm² at 2.24–2.42 Å", "structure": {"cell_A": [[0.0, 4.997, 0.0], [-14.385, 0.0, 0.0], [0.0, 0.0, 56.0]], "symbols": "F F F Al Al F F F F F F Al Al F F F F F F Al Al F F F F F F Al Al F F F F F F Al Al F F F F F F Al Al F F F F F F Al Al F F F F F F Al Al F F F F F F Al Al F F F F F F Al Al F F F F F F Al Al F F F F F F Al Al F F F F F F Al Al F F F F F F Al Al F F F F F F Al Al F F F F F F Al Al F F F F F F Al Al F F F F F F Al Al F F F Zr O O Zr O O Zr O O Zr O O Zr O O Zr O O Zr O O Zr O O Zr O O Zr O O Zr O O Zr O O Zr O O Zr O O Zr O O Zr O O Zr O O Zr O O Zr O O Zr O O Zr O O Zr O O Zr O O Zr O O Zr O O Zr O O Zr O O Zr O O Zr O O Zr O O Zr O O Zr O O Zr O O Zr O O Zr O O Zr O O Zr O O Zr O O Zr O O Zr O O Zr O O Zr O O Zr O O Zr O O", "substrate_atoms": 144, "positions_from_the_learned_potential_A": [[-5.28, 1.12, 7.49], [-8.07, 2.05, 8.87], [-8.48, 4.5, 8.81], [-4.76, 0.99, 9.07], [-7.2, 3.46, 9.42], [-6.16, 4.88, 9.53], [-5.74, 2.48, 9.58], [-7.74, 3.39, 11.06], [-9.12, 0.88, 10.92], [-5.76, 4.3, 12.36], [-6.24, 1.81, 12.36], [-7.19, 3.29, 12.76], [-4.79, 0.79, 12.68], [-8.63, 2.27, 13.08], [-8.15, 4.77, 13.08], [-5.28, 0.69, 14.46], [-6.71, 3.19, 14.46], [-8.15, 1.61, 15.84], [-8.63, 4.11, 15.84], [-4.8, 0.59, 16.19], [-7.19, 3.09, 16.19], [-6.24, 4.57, 16.54], [-5.75, 2.07, 16.54], [-7.68, 2.99, 17.92], [-9.11, 0.49, 17.92], [-5.75, 3.91, 19.29], [-6.24, 1.41, 19.29], [-7.19, 2.89, 19.64], [-4.8, 0.4, 19.64], [-8.63, 1.88, 19.99], [-8.15, 4.38, 19.99], [-5.28, 0.3, 21.37], [-6.71, 2.8, 21.37], [-8.13, 1.21, 22.79], [-8.63, 3.68, 22.76], [-4.79, 0.2, 23.07], [-7.17, 2.7, 23.1], [-6.22, 4.18, 23.48], [-5.73, 1.68, 23.49], [-7.57, 2.64, 24.92], [-9.06, 0.05, 24.75], [-5.81, 3.63, 26.61], [-6.16, 1.09, 26.47], [-7.3, 2.53, 26.69], [-9.63, 0.01, 26.37], [-8.81, 1.49, 26.78], [-8.31, 4.05, 26.97], [-7.27, 2.34, 28.38], [-0.48, 1.12, 7.49], [-3.28, 2.05, 8.87], [-3.69, 4.5, 8.81], [-14.35, 0.99, 9.07], [-2.4, 3.46, 9.42], [-1.37, 4.88, 9.53], [-0.94, 2.48, 9.58], [-2.94, 3.39, 11.06], [-4.33, 0.88, 10.92], [-0.96, 4.3, 12.36], [-1.44, 1.81, 12.36], [-2.39, 3.29, 12.76], [-14.38, 0.79, 12.68], [-3.84, 2.27, 13.08], [-3.35, 4.77, 13.08], [-0.48, 0.69, 14.46], [-1.91, 3.19, 14.46], [-3.35, 1.61, 15.84], [-3.84, 4.11, 15.84], [-0.0, 0.59, 16.19], [-2.4, 3.09, 16.19], [-1.44, 4.57, 16.54], [-0.96, 2.07, 16.54], [-2.88, 2.99, 17.92], [-4.31, 0.49, 17.92], [-0.96, 3.91, 19.29], [-1.44, 1.41, 19.29], [-2.4, 2.89, 19.64], [-0.0, 0.4, 19.64], [-3.84, 1.88, 19.99], [-3.35, 4.38, 19.99], [-0.48, 0.3, 21.37], [-1.91, 2.8, 21.37], [-3.33, 1.2, 22.8], [-3.82, 3.7, 22.82], [-14.36, 0.19, 23.04], [-2.37, 2.69, 23.13], [-1.41, 4.17, 23.5], [-0.93, 1.66, 23.49], [-2.86, 2.55, 24.95], [-4.3, 0.09, 24.87], [-0.94, 3.55, 26.1], [-1.43, 0.92, 26.29], [-2.3, 2.49, 26.7], [-4.72, 0.03, 26.55], [-3.76, 1.41, 27.16], [-3.4, 3.94, 27.07], [-1.44, 2.49, 28.2], [-10.07, 1.12, 7.49], [-12.87, 2.05, 8.87], [-13.28, 4.5, 8.81], [-9.56, 0.99, 9.07], [-11.99, 3.46, 9.42], [-10.96, 4.88, 9.53], [-10.54, 2.48, 9.58], [-12.53, 3.39, 11.06], [-13.92, 0.88, 10.92], [-10.55, 4.3, 12.36], [-11.03, 1.81, 12.36], [-11.98, 3.29, 12.76], [-9.58, 0.79, 12.68], [-13.43, 2.27, 13.08], [-12.94, 4.77, 13.08], [-10.07, 0.69, 14.46], [-11.5, 3.19, 14.46], [-12.94, 1.61, 15.84], [-13.43, 4.11, 15.84], [-9.59, 0.59, 16.19], [-11.99, 3.09, 16.19], [-11.03, 4.57, 16.54], [-10.55, 2.07, 16.54], [-12.47, 2.99, 17.92], [-13.9, 0.49, 17.92], [-10.55, 3.91, 19.29], [-11.03, 1.41, 19.29], [-11.99, 2.89, 19.64], [-9.59, 0.4, 19.64], [-13.43, 1.88, 19.99], [-12.94, 4.38, 19.99], [-10.07, 0.3, 21.37], [-11.5, 2.8, 21.37], [-12.92, 1.2, 22.73], [-13.43, 3.68, 22.76], [-9.59, 0.19, 23.04], [-11.98, 2.68, 23.09], [-11.03, 4.17, 23.48], [-10.54, 1.66, 23.5], [-12.48, 2.59, 24.88], [-13.77, 0.12, 24.75], [-10.62, 3.55, 26.28], [-11.12, 0.94, 26.25], [-12.05, 2.48, 26.64], [-14.33, 4.98, 26.37], [-13.5, 1.41, 26.97], [-13.06, 3.95, 27.02], [-11.49, 2.36, 28.26], [-7.91, 2.54, 48.21], [-9.71, 3.66, 48.51], [-9.71, 1.25, 48.47], [-9.7, 0.01, 46.84], [-7.91, 3.84, 46.64], [-7.91, 1.33, 46.62], [-7.9, 2.32, 44.72], [-9.7, 3.31, 44.75], [-9.71, 0.81, 44.83], [-9.71, 4.79, 43.0], [-7.91, 3.72, 43.0], [-7.91, 1.23, 43.0], [-7.91, 2.29, 41.19], [-9.71, 3.35, 41.19], [-9.71, 0.85, 41.19], [-9.71, 4.79, 39.38], [-7.91, 3.72, 39.38], [-7.91, 1.23, 39.38], [-7.91, 2.29, 37.57], [-9.71, 3.35, 37.57], [-9.71, 0.85, 37.57], [-9.71, 4.79, 35.76], [-7.91, 3.72, 35.76], [-7.91, 1.23, 35.76], [-7.92, 2.3, 34.0], [-9.72, 3.29, 34.02], [-9.71, 0.79, 33.91], [-9.7, 4.96, 31.89], [-7.91, 3.79, 32.12], [-7.89, 1.28, 32.12], [-7.88, 2.48, 30.5], [-9.68, 3.59, 30.24], [-9.68, 1.17, 30.26], [-11.5, 2.54, 48.21], [-13.3, 3.66, 48.51], [-13.3, 1.25, 48.47], [-13.3, 0.01, 46.84], [-11.5, 3.84, 46.64], [-11.5, 1.33, 46.62], [-11.5, 2.32, 44.72], [-13.3, 3.31, 44.75], [-13.3, 0.81, 44.83], [-13.3, 4.79, 43.0], [-11.5, 3.72, 43.0], [-11.5, 1.23, 43.0], [-11.5, 2.29, 41.19], [-13.3, 3.35, 41.19], [-13.3, 0.85, 41.19], [-13.3, 4.79, 39.38], [-11.5, 3.72, 39.38], [-11.5, 1.23, 39.38], [-11.5, 2.29, 37.57], [-13.3, 3.35, 37.57], [-13.3, 0.85, 37.57], [-13.3, 4.79, 35.76], [-11.5, 3.72, 35.76], [-11.5, 1.23, 35.76], [-11.51, 2.29, 33.99], [-13.29, 3.29, 34.02], [-13.31, 0.79, 33.91], [-13.31, 4.96, 31.88], [-11.51, 3.8, 32.07], [-11.51, 1.29, 32.1], [-11.51, 2.48, 30.46], [-13.34, 3.6, 30.22], [-13.34, 1.18, 30.26], [-0.71, 2.54, 48.21], [-2.51, 3.66, 48.51], [-2.51, 1.25, 48.47], [-2.51, 0.01, 46.84], [-0.71, 3.84, 46.64], [-0.72, 1.33, 46.62], [-0.71, 2.32, 44.72], [-2.51, 3.31, 44.75], [-2.51, 0.81, 44.83], [-2.51, 4.79, 43.0], [-0.71, 3.72, 43.0], [-0.71, 1.23, 43.0], [-0.71, 2.29, 41.19], [-2.51, 3.35, 41.19], [-2.51, 0.85, 41.19], [-2.51, 4.79, 39.38], [-0.71, 3.72, 39.38], [-0.71, 1.23, 39.38], [-0.71, 2.29, 37.57], [-2.51, 3.35, 37.57], [-2.51, 0.85, 37.57], [-2.51, 4.79, 35.76], [-0.71, 3.72, 35.76], [-0.71, 1.23, 35.76], [-0.71, 2.3, 34.0], [-2.5, 3.31, 34.02], [-2.48, 0.81, 33.95], [-2.51, 4.95, 31.96], [-0.71, 3.79, 32.11], [-0.73, 1.29, 32.12], [-0.76, 2.49, 30.47], [-2.57, 3.61, 30.33], [-2.57, 1.17, 30.32], [-4.31, 2.54, 48.21], [-6.11, 3.66, 48.51], [-6.11, 1.25, 48.47], [-6.11, 0.01, 46.84], [-4.31, 3.84, 46.64], [-4.31, 1.33, 46.62], [-4.31, 2.32, 44.72], [-6.11, 3.31, 44.75], [-6.11, 0.81, 44.83], [-6.11, 4.79, 43.0], [-4.31, 3.72, 43.0], [-4.31, 1.23, 43.0], [-4.31, 2.29, 41.19], [-6.11, 3.35, 41.19], [-6.11, 0.85, 41.19], [-6.11, 4.79, 39.38], [-4.31, 3.72, 39.38], [-4.31, 1.23, 39.38], [-4.31, 2.29, 37.57], [-6.11, 3.35, 37.57], [-6.11, 0.85, 37.57], [-6.11, 4.79, 35.76], [-4.31, 3.72, 35.76], [-4.31, 1.23, 35.76], [-4.31, 2.32, 34.03], [-6.12, 3.31, 34.02], [-6.13, 0.82, 33.95], [-6.1, 4.94, 31.98], [-4.31, 3.78, 32.21], [-4.29, 1.26, 32.23], [-4.31, 2.46, 30.62], [-6.06, 3.6, 30.33], [-6.01, 1.15, 30.35]], "relaxed_positions_A": [[-5.28, 1.12, 7.49], [-8.07, 2.05, 8.87], [-8.48, 4.5, 8.81], [-4.76, 0.99, 9.07], [-7.2, 3.46, 9.42], [-6.16, 4.88, 9.53], [-5.74, 2.48, 9.58], [-7.74, 3.39, 11.06], [-9.12, 0.88, 10.92], [-5.76, 4.3, 12.36], [-6.24, 1.81, 12.36], [-7.19, 3.29, 12.76], [-4.79, 0.79, 12.68], [-8.63, 2.27, 13.08], [-8.15, 4.77, 13.08], [-5.28, 0.69, 14.46], [-6.71, 3.19, 14.46], [-8.15, 1.61, 15.84], [-8.63, 4.11, 15.84], [-4.8, 0.59, 16.19], [-7.19, 3.09, 16.19], [-6.24, 4.57, 16.54], [-5.75, 2.07, 16.54], [-7.68, 2.99, 17.92], [-9.11, 0.49, 17.92], [-5.75, 3.91, 19.29], [-6.24, 1.41, 19.29], [-7.19, 2.89, 19.64], [-4.8, 0.4, 19.64], [-8.63, 1.88, 19.99], [-8.15, 4.38, 19.99], [-5.28, 0.3, 21.37], [-6.71, 2.8, 21.37], [-8.14, 1.23, 22.76], [-8.62, 3.7, 22.73], [-4.79, 0.21, 23.1], [-7.18, 2.71, 23.13], [-6.23, 4.2, 23.45], [-5.73, 1.69, 23.46], [-7.56, 2.64, 24.89], [-9.09, 0.06, 24.75], [-5.82, 3.65, 26.55], [-6.15, 1.12, 26.41], [-7.3, 2.55, 26.7], [-9.65, 0.04, 26.41], [-8.8, 1.52, 26.75], [-8.3, 4.06, 26.92], [-7.24, 2.34, 28.36], [-0.48, 1.12, 7.49], [-3.28, 2.05, 8.87], [-3.69, 4.5, 8.81], [-14.35, 0.99, 9.07], [-2.4, 3.46, 9.42], [-1.37, 4.88, 9.53], [-0.94, 2.48, 9.58], [-2.94, 3.39, 11.06], [-4.33, 0.88, 10.92], [-0.96, 4.3, 12.36], [-1.44, 1.81, 12.36], [-2.39, 3.29, 12.76], [-14.38, 0.79, 12.68], [-3.84, 2.27, 13.08], [-3.35, 4.77, 13.08], [-0.48, 0.69, 14.46], [-1.91, 3.19, 14.46], [-3.35, 1.61, 15.84], [-3.84, 4.11, 15.84], [0.0, 0.59, 16.19], [-2.4, 3.09, 16.19], [-1.44, 4.57, 16.54], [-0.96, 2.07, 16.54], [-2.88, 2.99, 17.92], [-4.31, 0.49, 17.92], [-0.96, 3.91, 19.29], [-1.44, 1.41, 19.29], [-2.4, 2.89, 19.64], [0.0, 0.4, 19.64], [-3.84, 1.88, 19.99], [-3.35, 4.38, 19.99], [-0.48, 0.3, 21.37], [-1.91, 2.8, 21.37], [-3.34, 1.22, 22.79], [-3.82, 3.72, 22.79], [-14.37, 0.2, 23.07], [-2.38, 2.7, 23.15], [-1.43, 4.2, 23.45], [-0.94, 1.68, 23.46], [-2.86, 2.57, 24.91], [-4.32, 0.1, 24.86], [-0.97, 3.6, 26.09], [-1.44, 0.96, 26.2], [-2.3, 2.51, 26.71], [-4.73, 0.05, 26.57], [-3.75, 1.43, 27.09], [-3.4, 3.95, 27.02], [-1.42, 2.47, 28.16], [-10.07, 1.12, 7.49], [-12.87, 2.05, 8.87], [-13.28, 4.5, 8.81], [-9.56, 0.99, 9.07], [-11.99, 3.46, 9.42], [-10.96, 4.88, 9.53], [-10.54, 2.48, 9.58], [-12.53, 3.39, 11.06], [-13.92, 0.88, 10.92], [-10.55, 4.3, 12.36], [-11.03, 1.81, 12.36], [-11.98, 3.29, 12.76], [-9.58, 0.79, 12.68], [-13.43, 2.27, 13.08], [-12.94, 4.77, 13.08], [-10.07, 0.69, 14.46], [-11.5, 3.19, 14.46], [-12.94, 1.61, 15.84], [-13.43, 4.11, 15.84], [-9.59, 0.59, 16.19], [-11.99, 3.09, 16.19], [-11.03, 4.57, 16.54], [-10.55, 2.07, 16.54], [-12.47, 2.99, 17.92], [-13.9, 0.49, 17.92], [-10.55, 3.91, 19.29], [-11.03, 1.41, 19.29], [-11.99, 2.89, 19.64], [-9.59, 0.4, 19.64], [-13.43, 1.88, 19.99], [-12.94, 4.38, 19.99], [-10.07, 0.3, 21.37], [-11.5, 2.8, 21.37], [-12.93, 1.22, 22.71], [-13.42, 3.7, 22.73], [-9.59, 0.2, 23.07], [-11.99, 2.7, 23.12], [-11.03, 4.18, 23.45], [-10.54, 1.69, 23.45], [-12.48, 2.61, 24.86], [-13.79, 0.12, 24.76], [-10.65, 3.59, 26.24], [-11.12, 0.98, 26.19], [-12.05, 2.5, 26.66], [-14.35, 5.01, 26.41], [-13.5, 1.44, 26.94], [-13.08, 3.96, 26.99], [-11.46, 2.36, 28.23], [-7.89, 2.52, 48.2], [-9.69, 3.63, 48.5], [-9.69, 1.22, 48.45], [-9.69, -0.01, 46.83], [-7.89, 3.82, 46.63], [-7.89, 1.31, 46.6], [-7.89, 2.29, 44.71], [-9.69, 3.28, 44.73], [-9.69, 0.78, 44.82], [-9.69, 4.76, 42.98], [-7.89, 3.7, 42.98], [-7.89, 1.2, 42.98], [-7.89, 2.26, 41.17], [-9.69, 3.33, 41.17], [-9.69, 0.82, 41.17], [-9.69, 4.76, 39.36], [-7.89, 3.7, 39.36], [-7.89, 1.2, 39.36], [-7.89, 2.26, 37.55], [-9.69, 3.33, 37.55], [-9.69, 0.82, 37.55], [-9.69, 4.76, 35.74], [-7.89, 3.7, 35.74], [-7.89, 1.2, 35.74], [-7.9, 2.29, 33.99], [-9.7, 3.29, 33.97], [-9.69, 0.78, 33.89], [-9.69, 4.95, 31.89], [-7.9, 3.78, 32.1], [-7.88, 1.26, 32.1], [-7.87, 2.48, 30.5], [-9.66, 3.6, 30.2], [-9.66, 1.17, 30.24], [-11.49, 2.52, 48.2], [-13.29, 3.63, 48.5], [-13.29, 1.22, 48.45], [-13.29, -0.01, 46.83], [-11.49, 3.82, 46.63], [-11.49, 1.31, 46.6], [-11.49, 2.29, 44.71], [-13.29, 3.28, 44.73], [-13.29, 0.78, 44.82], [-13.29, 4.76, 42.98], [-11.49, 3.7, 42.98], [-11.49, 1.2, 42.98], [-11.49, 2.26, 41.17], [-13.29, 3.33, 41.17], [-13.29, 0.82, 41.17], [-13.29, 4.76, 39.36], [-11.49, 3.7, 39.36], [-11.49, 1.2, 39.36], [-11.49, 2.26, 37.55], [-13.29, 3.33, 37.55], [-13.29, 0.82, 37.55], [-13.29, 4.76, 35.74], [-11.49, 3.7, 35.74], [-11.49, 1.2, 35.74], [-11.49, 2.28, 33.99], [-13.28, 3.29, 33.98], [-13.29, 0.78, 33.88], [-13.3, 4.95, 31.87], [-11.49, 3.79, 32.05], [-11.49, 1.28, 32.08], [-11.49, 2.48, 30.47], [-13.32, 3.6, 30.18], [-13.32, 1.18, 30.23], [-0.7, 2.52, 48.2], [-2.5, 3.63, 48.5], [-2.5, 1.22, 48.45], [-2.5, -0.01, 46.83], [-0.7, 3.82, 46.63], [-0.7, 1.31, 46.6], [-0.7, 2.29, 44.71], [-2.5, 3.28, 44.73], [-2.5, 0.78, 44.82], [-2.5, 4.76, 42.98], [-0.7, 3.7, 42.98], [-0.7, 1.2, 42.98], [-0.7, 2.26, 41.17], [-2.5, 3.33, 41.17], [-2.5, 0.82, 41.17], [-2.5, 4.76, 39.36], [-0.7, 3.7, 39.36], [-0.7, 1.2, 39.36], [-0.7, 2.26, 37.55], [-2.5, 3.33, 37.55], [-2.5, 0.82, 37.55], [-2.5, 4.76, 35.74], [-0.7, 3.7, 35.74], [-0.7, 1.2, 35.74], [-0.69, 2.28, 33.99], [-2.48, 3.3, 33.98], [-2.47, 0.8, 33.93], [-2.49, 4.94, 31.95], [-0.69, 3.78, 32.09], [-0.71, 1.27, 32.1], [-0.74, 2.48, 30.48], [-2.54, 3.61, 30.28], [-2.55, 1.17, 30.3], [-4.3, 2.52, 48.2], [-6.09, 3.63, 48.5], [-6.09, 1.22, 48.45], [-6.09, -0.01, 46.83], [-4.29, 3.82, 46.63], [-4.3, 1.31, 46.6], [-4.29, 2.29, 44.71], [-6.09, 3.28, 44.73], [-6.09, 0.78, 44.82], [-6.09, 4.76, 42.98], [-4.3, 3.7, 42.98], [-4.3, 1.2, 42.98], [-4.3, 2.26, 41.17], [-6.09, 3.33, 41.17], [-6.09, 0.82, 41.17], [-6.09, 4.76, 39.36], [-4.3, 3.7, 39.36], [-4.3, 1.2, 39.36], [-4.3, 2.26, 37.55], [-6.09, 3.33, 37.55], [-6.09, 0.82, 37.55], [-6.09, 4.76, 35.74], [-4.3, 3.7, 35.74], [-4.3, 1.2, 35.74], [-4.29, 2.3, 34.02], [-6.1, 3.31, 33.97], [-6.11, 0.81, 33.93], [-6.09, 4.93, 31.97], [-4.29, 3.77, 32.19], [-4.28, 1.24, 32.19], [-4.29, 2.46, 30.61], [-6.04, 3.61, 30.3], [-6.0, 1.15, 30.33]], "largest_force_eV_per_A": 0.103}, "run_times": ["structure search with the learned potential PET-MAD and D3 (276 atoms): 1,229 s on 16 vCPUs (AMD EPYC).", "r²SCAN+rVV10 potentials and edges of a bulk crystal in our DFT code, 2 runs (6 to 8 atoms): 4 to 9 s each on 16 vCPUs (AMD EPYC).", "HSE06 band edges of a bulk crystal in our DFT code, 2 runs (6 to 8 atoms): 6 to 10 s each on 16 vCPUs (AMD EPYC, Intel Xeon).", "r²SCAN+rVV10 relaxation of a slab in our DFT code, 3 runs (132 to 276 atoms): 135 to 1,802 s each on 16 vCPUs (AMD EPYC).", "r²SCAN+rVV10 single point of a slab in our DFT code, 3 runs (132 to 276 atoms): 73 to 281 s each on 16 vCPUs (AMD EPYC)."]}